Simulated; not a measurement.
{"subject": "Diffusion of Pt along the Σ5 (210)[001] symmetric tilt boundary of Ir (fcc)", "series": ["Solutes and the host's own atoms diffusing along the Σ5 (210)[001] symmetric tilt boundary of Ir (fcc), in which the moving element changes", "Diffusion of Pt along grain boundaries of Ir (fcc), in which the boundary changes", "Diffusion of Pt along the Σ5 (210)[001] symmetric tilt boundary of metals, in which the host changes"], "method": "Plane-wave PAW r²SCAN, at a cutoff of 570 eV, with no spin–orbit coupling, zero-point energy, tunnelling or entropy. The periodic cell has 150 sites and one defect, 8.6 Å from its images. Its size is fixed, as are the atoms at its second boundary, 13.3 Å away. The perfect crystal's cell has 108 sites, and meshes that are about as dense. A learned potential proposed the defect's forms and the hops between them, some of several atoms at once, within about 4.5 Å of the boundary. An optimiser of ours then relaxed on r²SCAN's forces the forms that might be lowest, and the forms and saddles of the lowest routes, aiming at 0.03 eV/Å, on 5 k-points and with a Gaussian smearing of 0.25 eV. Those runs had no spin. It passed by those of the host's hops that the potential, corrected by the case's DFT results, put about 0.3 eV or more under their route's top. Hops in which atoms pass from site to site in a ring round the cell were left out. Each relaxed hop was traced from end to end, in steps that move no atom by more than about 1 Å, so a short one may have no points but its ends and its top. No frequencies were calculated. Each energy is a single point on 25 k-points, with a search for lower electronic states, extrapolated from a smearing of 0.15 eV. There the program solves a few k-points and interpolates to the rest, and the search's trials take a coarser mesh. The other methods are such single points on r²SCAN's deciding structures, on 25 k-points, scaled to their own volume of Ir: PBEsol (330 eV, lengths × 0.9959) and RPBE (330 eV, lengths × 1.011). Lengths, charges and moments are r²SCAN's. A route is a chain of hops that carries Pt on without end, at least partly along the named direction, and its migration barrier is its highest point over that defect's lowest form. A guest and its vacancy or extra atom travel together, within about half the cell's width, so routes on which they part are left out. Each activation energy counts from the lowest state in its own cell, so where the boundary binds the mover it can have a higher one than the crystal and still carry more. An activation energy adds the cost of forming that defect from the lowest state of Pt in the same cell, with the host's atoms taken from or given to the perfect crystal.", "known_errors": "In random cases without a gap, a second search, twice as hard and on another potential, changed the easiest direction's value by 0.03 eV on average (2% of the mean value), and by over 0.1 eV in 4 of 32, and the other direction's by 0.02 eV on average (1% of the mean value), and by over 0.1 eV in 3 of 32. In tests, mostly of metals' grain boundaries, a new search in a cell of about twice the area changed the easiest direction's value by 0.15 eV on average (8% of the mean value), and by over 0.1 eV in 7 of 12, and the other direction's by 0.13 eV on average (6% of the mean value), and by over 0.1 eV in 3 of 11. One ordered boundary or interface at 0 K isn't a real one, which is more disordered and has many routes.", "lab_check": "This sort missed its lab check, of activation energies in metals. Differences between guests in one metal were off by 0.41 eV, or 148% of their measured size. Differences between metals' self-diffusion were off by 0.50 eV, or 54% of their measured size. Most guests' measurements are of the triple product, which includes segregation, and were compared with the route's top over the guest in the perfect crystal. The median of three of our higher-energy boundaries stood for a polycrystal. Each was taken in its easiest direction, though a real polycrystal needs the harder ones too.", "clean_boundary": {"method": "r²SCAN", "crystal": "fcc", "sigma": 5, "disorientation_deg": 36.87, "energy_J_m2": 1.634, "excess_volume_A": 0.4, "work_of_separation_J_m2": 5.07, "roomiest_hole_radius_A": 2.25, "roomiest_hole_radius_in_the_bulk_A": 1.92, "repeat_in_coincidence_cells": 1, "found_by": "A search of 5,099 trials on interatomic potentials, ranked by the learned PET-MAD, varied the grains' slide, the boundary's number of atoms and its repeat, at the crystal's composition. r²SCAN relaxed the lowest candidates, and this is the lowest of those that ended soundly, or the simplest that ties with it."}, "in_the_perfect_crystal": [{"defect": "Pt on a site", "searched": {"PET-MAD": {"starts": 5, "forms": 1}, "r²SCAN": {"forms": 1}}, "forms": [{"form": "A", "Pt": {"neighbours_A": {"Ir": [2.74, 2.74, 2.74, 2.74, 2.74, 2.74, 2.74, 2.74, 2.74, 2.74, 2.74, 2.74]}, "next_atom_beyond_those_A": 3.84, "Voronoi_volume_A3": 14.5, "from_the_nearest_Ir_site_A": 0.0, "Bader_charge_e": -0.17}, "over_the_lowest_form_eV": {"r²SCAN": 0.0}}], "lowest_form_over_the_lowest_state_of_Pt_here_eV": {"r²SCAN": 0.0, "PBEsol": 0.0, "RPBE": 0.0}}, {"defect": "Pt in place of Ir, with one Ir vacancy", "searched": {"PET-MAD": {"starts": 20, "forms": 4, "paths": 9}, "r²SCAN": {"forms": 3, "paths": 2, "further_tops_looked_at": 2}}, "forms": [{"form": "A", "Pt": {"neighbours_A": {"Ir": [2.69, 2.69, 2.69, 2.69, 2.72, 2.72, 2.77, 2.77, 2.77, 2.77, 2.83]}, "next_atom_beyond_those_A": 3.75, "Voronoi_volume_A3": 15.7, "from_the_nearest_Ir_site_A": 0.08, "Bader_charge_e": -0.16}, "emptiest_Ir_site_before_it_was_emptied": {"neighbours_A": {"Ir": [2.72, 2.72, 2.72, 2.72, 2.72, 2.72, 2.72, 2.72, 2.72, 2.72, 2.72, 2.72]}, "next_atom_beyond_those_A": 3.84, "Voronoi_volume_A3": 14.2}, "nearest_atom_to_that_site_now_A": 2.63, "Pt_to_that_A": 2.63, "over_the_lowest_form_eV": {"r²SCAN": 0.0}}, {"form": "B", "Pt": {"neighbours_A": {"Ir": [2.74, 2.74, 2.74, 2.74, 2.74, 2.74, 2.74, 2.74, 2.75, 2.75, 2.75, 2.75]}, "next_atom_beyond_those_A": 3.84, "Voronoi_volume_A3": 14.6, "from_the_nearest_Ir_site_A": 0.01, "Bader_charge_e": -0.18}, "emptiest_Ir_site_before_it_was_emptied": {"neighbours_A": {"Ir": [2.72, 2.72, 2.72, 2.72, 2.72, 2.72, 2.72, 2.72, 2.72, 2.72, 2.72, 2.72]}, "next_atom_beyond_those_A": 3.84, "Voronoi_volume_A3": 14.2}, "nearest_atom_to_that_site_now_A": 2.66, "Pt_to_that_A": 4.7, "over_the_lowest_form_eV": {"r²SCAN": 0.12}}], "lowest_form_over_the_lowest_state_of_Pt_here_eV": {"r²SCAN": 1.5, "PBEsol": 1.74, "RPBE": 1.42}, "main_hops": [{"hop": 1, "between_forms": ["A", "A"], "atoms_that_move_A": [["Pt", 2.55]], "Pt_at_the_top": {"neighbours_A": {"Ir": [2.51, 2.51, 2.51, 2.51, 2.94, 2.94, 2.94, 2.94]}, "next_atom_beyond_those_A": 3.59, "Voronoi_volume_A3": 18.0, "Bader_charge_e": -0.09}, "top_over_its_two_ends_eV": {"r²SCAN": [2.07, 2.07]}, "top_over_the_lowest_form_eV": {"r²SCAN": 2.07}}, {"hop": 2, "between_forms": ["A", "B"], "atoms_that_move_A": [["Ir", 2.62]], "Ir_at_the_top": {"neighbours_A": {"Ir": [2.49, 2.49, 2.49, 2.49, 2.9, 2.9, 2.91, 2.92]}, "next_atom_beyond_those_A": 3.54, "Voronoi_volume_A3": 17.7, "Bader_charge_e": 0.09}, "top_over_its_two_ends_eV": {"r²SCAN": [2.66, 2.54]}, "top_over_the_lowest_form_eV": {"r²SCAN": 2.66}}], "lowest_route_in_any_direction": {"hops_in_a_repeat": 7, "repeat_A": 2.72, "highest_hop": 2, "migration_barrier_eV": {"r²SCAN": 2.66, "PBEsol": 2.79, "RPBE": 2.49}}}, {"defect": "Pt as an interstitial, or on a site beside an interstitial Ir atom", "not_calculated": "The learned potential put this defect's forms, and any routes that it found, over 1 eV above another's."}], "at_the_boundary": [{"defect": "Pt on a site", "searched": {"PET-MAD": {"starts": 26, "forms": 10}, "r²SCAN": {"forms": 2}}, "forms": [{"form": "A", "Pt": {"height_A": 0.03, "neighbours_A": {"Ir": [2.82, 2.83, 2.83, 2.83, 2.84, 2.85, 2.86, 2.86, 2.87, 2.87, 2.95, 2.95]}, "next_atom_beyond_those_A": 3.85, "Voronoi_volume_A3": 17.2, "from_the_nearest_Ir_site_A": 0.01, "Bader_charge_e": -0.18}, "over_the_lowest_form_eV": {"r²SCAN": 0.0}}], "lowest_form_over_the_lowest_state_of_Pt_here_eV": {"r²SCAN": 0.0, "PBEsol": 0.0, "RPBE": 0.0}}, {"defect": "Pt in place of Ir, with one Ir vacancy", "searched": {"PET-MAD": {"starts": 224, "forms": 236, "paths": 891}, "r²SCAN": {"forms": 42, "paths": 14, "further_tops_looked_at": 24}}, "forms": [{"form": "A", "Pt": {"height_A": 0.05, "neighbours_A": {"Ir": [2.81, 2.82, 2.82, 2.83, 2.83, 2.85, 2.85, 2.85, 2.89, 2.94, 2.96, 2.98]}, "next_atom_beyond_those_A": 3.84, "Voronoi_volume_A3": 17.3, "from_the_nearest_Ir_site_A": 0.03, "Bader_charge_e": -0.18}, "emptiest_Ir_site_before_it_was_emptied": {"height_A": 3.71, "neighbours_A": {"Ir": [2.64, 2.69, 2.69, 2.7, 2.7, 2.71, 2.72, 2.72, 2.74, 2.74, 2.77, 2.77]}, "next_atom_beyond_those_A": 3.79, "Voronoi_volume_A3": 14.2}, "nearest_atom_to_that_site_now_A": 2.5, "Pt_to_that_A": 4.93, "over_the_lowest_form_eV": {"r²SCAN": 0.0}}, {"form": "B", "Pt": {"height_A": 0.07, "neighbours_A": {"Ir": [2.78, 2.8, 2.81, 2.84, 2.84, 2.86, 2.86, 2.86, 2.87, 2.87, 2.92, 2.96]}, "next_atom_beyond_those_A": 3.83, "Voronoi_volume_A3": 17.1, "from_the_nearest_Ir_site_A": 0.05, "Bader_charge_e": -0.18}, "emptiest_Ir_site_before_it_was_emptied": {"height_A": 3.71, "neighbours_A": {"Ir": [2.64, 2.69, 2.69, 2.7, 2.7, 2.71, 2.72, 2.72, 2.74, 2.74, 2.77, 2.77]}, "next_atom_beyond_those_A": 3.79, "Voronoi_volume_A3": 14.2}, "nearest_atom_to_that_site_now_A": 2.5, "Pt_to_that_A": 3.99, "over_the_lowest_form_eV": {"r²SCAN": 0.09}}, {"form": "C", "Pt": {"height_A": 0.85, "neighbours_A": {"Ir": [2.71, 2.76, 2.76, 2.77, 2.77, 2.77, 2.78, 2.78, 2.87]}, "next_atom_beyond_those_A": 3.75, "Voronoi_volume_A3": 18.9, "from_the_nearest_Ir_site_A": 0.32, "Bader_charge_e": -0.13}, "emptiest_Ir_site_before_it_was_emptied": {"height_A": 1.23, "neighbours_A": {"Ir": [2.41, 2.62, 2.62, 2.63, 2.64, 2.69, 2.69, 2.81, 2.87, 2.87]}, "next_atom_beyond_those_A": 3.68, "Voronoi_volume_A3": 15.0}, "nearest_atom_to_that_site_now_A": 2.09, "Pt_to_that_A": 2.09, "over_the_lowest_form_eV": {"r²SCAN": 0.13}}, {"form": "D", "Pt": {"height_A": 1.75, "neighbours_A": {"Ir": [2.7, 2.7, 2.74, 2.74, 2.78, 2.78, 2.79, 2.82, 2.83, 2.86]}, "next_atom_beyond_those_A": 3.6, "Voronoi_volume_A3": 17.2, "from_the_nearest_Ir_site_A": 0.11, "Bader_charge_e": -0.16}, "emptiest_Ir_site_before_it_was_emptied": {"height_A": 1.17, "neighbours_A": {"Ir": [2.41, 2.62, 2.62, 2.62, 2.64, 2.69, 2.69, 2.83, 2.85, 2.85]}, "next_atom_beyond_those_A": 3.68, "Voronoi_volume_A3": 14.9}, "nearest_atom_to_that_site_now_A": 2.22, "Pt_to_that_A": 2.54, "over_the_lowest_form_eV": {"r²SCAN": 0.17}}, {"form": "E", "Pt": {"height_A": 1.75, "neighbours_A": {"Ir": [2.67, 2.69, 2.71, 2.74, 2.76, 2.78, 2.83, 2.84, 2.84, 2.84]}, "next_atom_beyond_those_A": 3.58, "Voronoi_volume_A3": 17.4, "from_the_nearest_Ir_site_A": 0.11, "Bader_charge_e": -0.15}, "emptiest_Ir_site_before_it_was_emptied": {"height_A": 1.17, "neighbours_A": {"Ir": [2.41, 2.62, 2.62, 2.62, 2.64, 2.69, 2.69, 2.83, 2.85, 2.85]}, "next_atom_beyond_those_A": 3.68, "Voronoi_volume_A3": 14.9}, "nearest_atom_to_that_site_now_A": 2.21, "Pt_to_that_A": 2.62, "over_the_lowest_form_eV": {"r²SCAN": 0.21}}, {"form": "F", "Pt": {"height_A": 1.23, "neighbours_A": {"Ir": [2.45, 2.57, 2.58, 2.64, 2.8, 2.8, 2.81, 2.81, 3.13]}, "next_atom_beyond_those_A": 3.53, "Voronoi_volume_A3": 17.3, "from_the_nearest_Ir_site_A": 0.22, "Bader_charge_e": -0.21}, "emptiest_Ir_site_before_it_was_emptied": {"height_A": 1.84, "neighbours_A": {"Ir": [2.62, 2.69, 2.69, 2.74, 2.74, 2.74, 2.75, 2.77, 2.77, 2.8, 2.8]}, "next_atom_beyond_those_A": 3.74, "Voronoi_volume_A3": 15.5}, "nearest_atom_to_that_site_now_A": 2.4, "Pt_to_that_A": 2.4, "over_the_lowest_form_eV": {"r²SCAN": 0.65}}, {"form": "G", "Pt": {"height_A": 1.2, "neighbours_A": {"Ir": [2.44, 2.61, 2.63, 2.66, 2.68, 2.69, 2.85, 2.88, 2.95]}, "next_atom_beyond_those_A": 3.68, "Voronoi_volume_A3": 17.5, "from_the_nearest_Ir_site_A": 0.07, "Bader_charge_e": -0.18}, "emptiest_Ir_site_before_it_was_emptied": {"height_A": 1.84, "neighbours_A": {"Ir": [2.62, 2.69, 2.69, 2.74, 2.74, 2.74, 2.75, 2.77, 2.77, 2.8, 2.8]}, "next_atom_beyond_those_A": 3.74, "Voronoi_volume_A3": 15.5}, "nearest_atom_to_that_site_now_A": 2.48, "Pt_to_that_A": 2.62, "over_the_lowest_form_eV": {"r²SCAN": 0.79}}, {"form": "H", "Pt": {"height_A": 1.14, "neighbours_A": {"Ir": [2.43, 2.65, 2.67, 2.68, 2.69, 2.7, 2.71, 2.8, 2.93, 2.95]}, "next_atom_beyond_those_A": 3.73, "Voronoi_volume_A3": 15.6, "from_the_nearest_Ir_site_A": 0.13, "Bader_charge_e": -0.2}, "emptiest_Ir_site_before_it_was_emptied": {"height_A": 1.9, "neighbours_A": {"Ir": [2.63, 2.69, 2.69, 2.73, 2.74, 2.74, 2.75, 2.77, 2.77, 2.8, 2.8]}, "next_atom_beyond_those_A": 3.74, "Voronoi_volume_A3": 15.5}, "nearest_atom_to_that_site_now_A": 2.48, "Pt_to_that_A": 3.95, "over_the_lowest_form_eV": {"r²SCAN": 0.97}}, {"form": "I", "Pt": {"height_A": 1.06, "neighbours_A": {"Ir": [2.45, 2.67, 2.67, 2.68, 2.72, 2.73, 2.76, 2.79, 2.93, 3.04]}, "next_atom_beyond_those_A": 3.71, "Voronoi_volume_A3": 16.0, "from_the_nearest_Ir_site_A": 0.22, "Bader_charge_e": -0.18}, "emptiest_Ir_site_before_it_was_emptied": {"height_A": 1.23, "neighbours_A": {"Ir": [2.41, 2.62, 2.62, 2.63, 2.64, 2.69, 2.69, 2.81, 2.87, 2.87]}, "next_atom_beyond_those_A": 3.68, "Voronoi_volume_A3": 15.0}, "nearest_atom_to_that_site_now_A": 1.9, "Pt_to_that_A": 5.09, "host_atoms_well_off_their_sites": 1, "over_the_lowest_form_eV": {"r²SCAN": 1.14}}, {"form": "J", "Pt": {"height_A": 1.16, "neighbours_A": {"Ir": [2.45, 2.64, 2.64, 2.66, 2.68, 2.69, 2.7, 2.77, 2.9, 2.91]}, "next_atom_beyond_those_A": 3.34, "Voronoi_volume_A3": 15.1, "from_the_nearest_Ir_site_A": 0.11, "Bader_charge_e": -0.18}, "emptiest_Ir_site_before_it_was_emptied": {"height_A": 1.23, "neighbours_A": {"Ir": [2.41, 2.62, 2.62, 2.63, 2.64, 2.69, 2.69, 2.81, 2.87, 2.87]}, "next_atom_beyond_those_A": 3.68, "Voronoi_volume_A3": 15.0}, "nearest_atom_to_that_site_now_A": 1.9, "Pt_to_that_A": 4.54, "host_atoms_well_off_their_sites": 1, "over_the_lowest_form_eV": {"r²SCAN": 1.27}}], "lowest_form_over_the_lowest_state_of_Pt_here_eV": {"r²SCAN": 1.28, "PBEsol": 1.54, "RPBE": 1.23}, "main_hops": [{"hop": 1, "between_forms": ["G", "E"], "atoms_that_move_A": [["Pt", 2.55]], "Pt_at_the_top": {"height_A": 1.14, "neighbours_A": {"Ir": [2.5, 2.56, 2.6, 2.64, 2.85, 2.89]}, "next_atom_beyond_those_A": 3.21, "Voronoi_volume_A3": 19.1, "Bader_charge_e": -0.13}, "top_over_its_two_ends_eV": {"r²SCAN": [0.34, 0.91]}, "top_over_the_lowest_form_eV": {"r²SCAN": 1.13}}, {"hop": 2, "between_forms": ["F", "D"], "atoms_that_move_A": [["Pt", 2.32]], "Pt_at_the_top": {"height_A": 1.27, "neighbours_A": {"Ir": [2.55, 2.55, 2.59, 2.59, 2.64]}, "next_atom_beyond_those_A": 3.13, "Voronoi_volume_A3": 19.3, "Bader_charge_e": -0.16}, "top_over_its_two_ends_eV": {"r²SCAN": [0.66, 1.13]}, "top_over_the_lowest_form_eV": {"r²SCAN": 1.3}}, {"hop": 3, "between_forms": ["H", "C"], "atoms_that_move_A": [["Ir", 2.73]], "Ir_at_the_top": {"height_A": 1.22, "neighbours_A": {"Pt": [2.49], "Ir": [2.53, 2.55, 2.59, 2.84, 2.85]}, "next_atom_beyond_those_A": 3.19, "Voronoi_volume_A3": 18.7, "Bader_charge_e": 0.07}, "top_over_its_two_ends_eV": {"r²SCAN": [0.79, 1.63]}, "top_over_the_lowest_form_eV": {"r²SCAN": 1.76}}, {"hop": 4, "between_forms": ["J", "H"], "atoms_that_move_A": [["Ir", 1.97]], "Ir_at_the_top": {"height_A": 1.17, "neighbours_A": {"Ir": [2.46, 2.55, 2.58, 2.59, 2.79, 2.88]}, "next_atom_beyond_those_A": 3.15, "Voronoi_volume_A3": 18.7, "Bader_charge_e": 0.04}, "top_over_its_two_ends_eV": {"r²SCAN": [0.51, 0.82]}, "top_over_the_lowest_form_eV": {"r²SCAN": 1.79}}, {"hop": 5, "between_forms": ["one that isn't listed", "one that isn't listed"], "atoms_that_move_A": [["Ir", 2.38]], "Ir_at_the_top": {"height_A": 1.03, "neighbours_A": {"Ir": [2.49, 2.49, 2.52, 2.58, 2.58], "Pt": [2.87]}, "next_atom_beyond_those_A": 3.45, "Voronoi_volume_A3": 18.4, "Bader_charge_e": 0.04}, "top_over_the_lowest_form_eV": {"r²SCAN": 1.85}}, {"hop": 6, "between_forms": ["I", "C"], "atoms_that_move_A": [["Ir", 2.22], ["Ir", 1.91]], "Ir_at_the_top": {"height_A": 1.49, "neighbours_A": {"Ir": [2.44, 2.49, 2.51, 2.61, 2.65, 2.9], "Pt": [2.75]}, "next_atom_beyond_those_A": 3.17, "Voronoi_volume_A3": 16.6, "Bader_charge_e": 0.05}, "top_over_its_two_ends_eV": {"r²SCAN": [0.79, 1.8]}, "top_over_the_lowest_form_eV": {"r²SCAN": 1.93}}], "lowest_route_along_[001]": {"hops_in_a_repeat": 20, "repeat_A": {"[001]": 3.85, "[1-20]": 0.0}, "highest_hop": 4, "migration_barrier_eV": {"r²SCAN": 1.79, "PBEsol": 1.65, "RPBE": 1.59}}, "lowest_route_along_[1-20]": {"hops_in_a_repeat": 18, "repeat_A": {"[001]": 1.92, "[1-20]": 4.3}, "highest_hop": 6, "migration_barrier_eV": {"r²SCAN": 1.93, "PBEsol": 1.81, "RPBE": 1.72}}}, {"defect": "Pt as an interstitial, or on a site beside an interstitial Ir atom", "searched": {"PET-MAD": {"starts": 152, "forms": 59, "paths": 1040}, "r²SCAN": {"forms": 6, "paths": 5, "further_tops_looked_at": 8}}, "forms": [{"form": "A", "Pt": {"height_A": 0.07, "neighbours_A": {"Ir": [2.75, 2.75, 2.77, 2.81, 2.87, 2.87, 2.91, 2.91, 2.94, 2.98, 3.02, 3.07, 3.1]}, "next_atom_beyond_those_A": 3.76, "Voronoi_volume_A3": 17.3, "from_the_nearest_Ir_site_A": 0.13, "Bader_charge_e": -0.15}, "Ir_atom_farthest_off_a_site": {"height_A": 0.07, "neighbours_A": {"Ir": [2.39, 2.41, 2.52, 2.54, 2.54, 2.55, 2.62, 2.75], "Pt": [2.75]}, "next_atom_beyond_those_A": 3.15, "Voronoi_volume_A3": 13.2, "from_the_nearest_Ir_site_A": 2.1}, "Pt_to_that_A": 2.75, "host_atoms_well_off_their_sites": 1, "over_the_lowest_form_eV": {"r²SCAN": 0.0}}, {"form": "B", "Pt": {"height_A": 1.24, "neighbours_A": {"Ir": [2.51, 2.54, 2.54, 2.61, 2.66, 2.69, 2.83, 2.84, 2.84, 3.04, 3.21]}, "next_atom_beyond_those_A": 3.58, "Voronoi_volume_A3": 15.2, "from_the_nearest_Ir_site_A": 0.25, "Bader_charge_e": -0.18}, "Ir_atom_farthest_off_a_site": {"height_A": 0.11, "neighbours_A": {"Ir": [2.38, 2.42, 2.53, 2.54, 2.55, 2.62, 2.76, 2.76], "Pt": [2.54]}, "next_atom_beyond_those_A": 3.09, "Voronoi_volume_A3": 13.2, "from_the_nearest_Ir_site_A": 2.08}, "Pt_to_that_A": 2.54, "host_atoms_well_off_their_sites": 1, "over_the_lowest_form_eV": {"r²SCAN": 0.41}}, {"form": "C", "Pt": {"height_A": 0.06, "neighbours_A": {"Ir": [2.42, 2.43, 2.54, 2.54, 2.56, 2.56, 2.67, 2.77, 2.77]}, "next_atom_beyond_those_A": 3.16, "Voronoi_volume_A3": 13.5, "from_the_nearest_Ir_site_A": 2.1, "Bader_charge_e": -0.3}, "over_the_lowest_form_eV": {"r²SCAN": 0.51}}, {"form": "D", "Pt": {"height_A": 1.25, "neighbours_A": {"Ir": [2.49, 2.67, 2.67, 2.67, 2.69, 2.81, 2.81, 2.86, 2.86, 2.93, 2.93]}, "next_atom_beyond_those_A": 3.7, "Voronoi_volume_A3": 15.8, "from_the_nearest_Ir_site_A": 0.03, "Bader_charge_e": -0.21}, "Ir_atom_farthest_off_a_site": {"height_A": 0.04, "neighbours_A": {"Ir": [2.28, 2.4, 2.4, 2.53, 2.55, 2.83, 2.91], "Pt": [2.86]}, "next_atom_beyond_those_A": 3.26, "Voronoi_volume_A3": 15.0, "from_the_nearest_Ir_site_A": 1.16}, "Pt_to_that_A": 2.86, "host_atoms_well_off_their_sites": 2, "over_the_lowest_form_eV": {"r²SCAN": 1.17}}], "lowest_form_over_the_lowest_state_of_Pt_here_eV": {"r²SCAN": 1.95, "PBEsol": 1.96, "RPBE": 1.74}, "main_hops": [{"hop": 1, "between_forms": ["C", "B"], "atoms_that_move_A": [["Ir", 2.19], ["Pt", 2.17]], "Pt_at_the_top": {"height_A": 0.46, "neighbours_A": {"Ir": [2.43, 2.48, 2.56, 2.6, 2.67, 2.67, 2.69, 2.82, 3.0]}, "next_atom_beyond_those_A": 3.32, "Voronoi_volume_A3": 15.0, "Bader_charge_e": -0.2}, "top_over_its_two_ends_eV": {"r²SCAN": [0.73, 0.83]}, "top_over_the_lowest_form_eV": {"r²SCAN": 1.24}}, {"hop": 2, "between_forms": ["D", "B"], "atoms_that_move_A": [["Ir", 1.79], ["Ir", 1.1]], "Ir_at_the_top": {"height_A": 0.04, "neighbours_A": {"Ir": [2.36, 2.37, 2.5, 2.52, 2.77, 2.8, 2.82, 2.82, 2.85], "Pt": [2.81]}, "next_atom_beyond_those_A": 3.46, "Voronoi_volume_A3": 13.9, "Bader_charge_e": -0.06}, "top_over_its_two_ends_eV": {"r²SCAN": [0.4, 1.16]}, "top_over_the_lowest_form_eV": {"r²SCAN": 1.56}}, {"hop": 3, "between_forms": ["C", "A"], "atoms_that_move_A": [["Ir", 2.52], ["Pt", 2.42]], "Pt_at_the_top": {"height_A": 0.04, "neighbours_A": {"Ir": [2.38, 2.49, 2.49, 2.56, 2.56, 2.81, 2.83, 2.89, 2.9]}, "next_atom_beyond_those_A": 3.43, "Voronoi_volume_A3": 15.2, "Bader_charge_e": -0.16}, "top_over_its_two_ends_eV": {"r²SCAN": [1.58, 2.09]}, "top_over_the_lowest_form_eV": {"r²SCAN": 2.09}}], "lowest_route_along_[001]": {"hops_in_a_repeat": 4, "repeat_A": {"[001]": 3.84, "[1-20]": 0.0}, "highest_hop": 2, "migration_barrier_eV": {"r²SCAN": 1.56, "PBEsol": 1.56, "RPBE": 1.43}}, "lowest_route_along_[1-20]": {"hops_in_a_repeat": 4, "repeat_A": {"[001]": 1.92, "[1-20]": 4.3}, "highest_hop": 3, "migration_barrier_eV": {"r²SCAN": 2.09, "PBEsol": 2.18, "RPBE": 1.94}}}], "result": {"in the perfect crystal": {"carried_in_r²SCAN_by": "Pt in place of Ir, with one Ir vacancy", "activation_energy_eV": {"r²SCAN": 4.16, "PBEsol": 4.53, "RPBE": 3.91}}, "along [001]": {"carried_in_r²SCAN_by": "Pt in place of Ir, with one Ir vacancy", "activation_energy_eV": {"r²SCAN": 3.06, "PBEsol": 3.19, "RPBE": 2.82}}, "along [1-20]": {"carried_in_r²SCAN_by": "Pt in place of Ir, with one Ir vacancy", "activation_energy_eV": {"r²SCAN": 3.2, "PBEsol": 3.36, "RPBE": 2.95}}, "segregation_energy_eV_negative_if_bound": {"r²SCAN": -0.5, "PBEsol": -0.47, "RPBE": -0.48}, "easiest_top_over_the_lowest_state_in_the_perfect_crystal_eV": {"r²SCAN": 2.57, "PBEsol": 2.72, "RPBE": 2.34}, "easiest_direction_less_the_perfect_crystal_eV": {"r²SCAN": -1.09, "PBEsol": -1.34, "RPBE": -1.08}, "agreement": "The methods agree on the sign. In r²SCAN, PBEsol and RPBE the activation energy is lower along the boundary. They span 0.26 eV, or 19% of the largest.", "with_the_segregation_energy_counted": {"about": "That difference plus the segregation energy is the change in the activation energy of the flux of Pt, while it's dilute and in equilibrium with the perfect crystal. A strongly bound one soon fills its sites, and then gains less.", "easiest_direction_less_the_perfect_crystal_eV": {"r²SCAN": -1.59, "PBEsol": -1.82, "RPBE": -1.56}, "agreement": "The methods agree on the sign. In r²SCAN, PBEsol and RPBE that flux has a lower activation energy along the boundary. They span 0.26 eV, or 14% of the largest."}, "log10_rates": {"about": "The common logarithm of (kT/h) exp(−E/kT), per second, with that activation energy as E. The prefactor is assumed, and entropies and correlation are left out, so it may be off by a few powers of ten.", "at_100_C": {"easiest direction": {"r²SCAN": -28.4, "PBEsol": -30.2, "RPBE": -25.2, "spread": 5.0}, "perfect crystal": {"r²SCAN": -43.3, "PBEsol": -48.3, "RPBE": -39.9, "spread": 8.4}}, "at_400_C": {"easiest direction": {"r²SCAN": -9.8, "PBEsol": -10.7, "RPBE": -8.0, "spread": 2.7}, "perfect crystal": {"r²SCAN": -18.0, "PBEsol": -20.8, "RPBE": -16.1, "spread": 4.7}}}}, "structures": {"of": "Pt in place of Ir, with one Ir vacancy, at the boundary, relaxed in r²SCAN", "cell_A": [[9.6125, 4.2988, 0.0], [0.0, 8.5976, 0.0], [0.0, 0.0, 26.6006]], "boundary_at_z_A": 13.3, "symbols": "Ir Ir Ir Ir Ir Ir Ir Ir Ir Ir Ir Ir Ir Ir Ir Ir Ir Ir Ir Ir Ir Ir Ir Ir Ir Ir Ir Ir Ir Ir Ir Ir Ir Ir Ir Ir Ir Ir Ir Ir Ir Ir Ir Ir Ir Ir Ir Ir Ir Ir Ir Ir Ir Ir Ir Ir Ir Ir Ir Ir Ir Ir Ir Ir Ir Ir Ir Ir Ir Ir Ir Ir Ir Ir Ir Ir Ir Ir Ir Ir Ir Ir Ir Ir Ir Ir Ir Ir Ir Ir Ir Ir Ir Ir Ir Ir Ir Ir Ir Ir Ir Ir Ir Ir Ir Ir Ir Ir Ir Ir Ir Ir Ir Ir Ir Ir Ir Ir Ir Ir Ir Ir Ir Ir Ir Ir Ir Ir Ir Ir Ir Ir Ir Ir Ir Ir Ir Ir Ir Ir Ir Ir Ir Ir Ir Ir Ir Ir Pt", "lowest_form_A": [[3.84, 0.48, 1.17], [3.84, 3.02, 1.84], [3.84, 3.0, 24.7], [3.84, 0.45, 25.37], [1.92, 2.21, 26.58], [5.77, 4.78, 1.17], [5.77, 7.32, 1.84], [5.77, 7.3, 24.7], [5.77, 4.75, 25.37], [3.84, 6.51, 26.58], [7.69, 9.08, 1.17], [7.69, 11.62, 1.84], [7.69, 11.59, 24.7], [7.69, 9.05, 25.37], [5.77, 10.81, 26.58], [9.61, 4.78, 1.17], [9.61, 7.32, 1.84], [9.61, 7.3, 24.7], [9.61, 4.75, 25.37], [7.69, 6.51, 26.58], [11.54, 9.08, 1.17], [11.54, 11.62, 1.84], [11.54, 11.59, 24.7], [11.54, 9.05, 25.37], [9.61, 10.81, 26.58], [1.92, 1.3, 2.75], [1.92, 3.86, 3.64], [3.85, 2.16, 4.46], [1.92, 0.44, 5.32], [1.93, 3.02, 6.23], [3.84, 1.31, 7.01], [3.87, 3.91, 7.93], [1.92, 2.18, 8.78], [3.84, 0.48, 9.6], [3.86, 3.07, 10.46], [1.91, 1.31, 11.36], [1.89, 3.87, 12.06], [1.92, 3.81, 14.46], [1.91, 1.27, 15.15], [3.85, 3.01, 16.04], [3.85, 0.44, 16.93], [1.93, 2.14, 17.74], [3.85, 3.87, 18.62], [3.85, 1.28, 19.52], [1.93, 2.99, 20.3], [1.92, 0.41, 21.21], [3.85, 2.13, 22.08], [1.92, 3.83, 22.89], [1.92, 1.27, 23.79], [3.84, 5.6, 2.75], [3.84, 8.16, 3.65], [5.77, 6.46, 4.46], [3.84, 4.74, 5.34], [3.84, 7.31, 6.24], [5.77, 5.61, 7.07], [5.76, 8.18, 7.93], [3.86, 6.45, 8.8], [5.77, 7.31, 10.49], [3.86, 5.6, 11.38], [3.83, 8.14, 12.05], [5.77, 6.4, 13.22], [3.85, 8.1, 14.46], [3.85, 5.57, 15.11], [5.77, 7.3, 16.04], [5.77, 4.72, 16.9], [3.85, 6.43, 17.74], [5.77, 8.16, 18.62], [5.77, 5.58, 19.52], [3.85, 7.29, 20.3], [3.85, 4.7, 21.2], [5.77, 6.43, 22.08], [3.85, 8.13, 22.89], [3.84, 5.57, 23.79], [5.77, 9.9, 2.75], [5.77, 12.46, 3.65], [7.69, 10.76, 4.46], [5.77, 9.03, 5.33], [5.76, 11.63, 6.26], [7.68, 9.91, 7.01], [7.66, 12.5, 7.94], [5.76, 10.8, 8.79], [7.69, 9.08, 9.59], [7.67, 11.66, 10.48], [5.78, 9.94, 11.35], [5.76, 12.54, 11.95], [7.71, 10.67, 13.3], [5.79, 12.42, 14.4], [5.78, 9.88, 15.14], [7.69, 11.59, 16.02], [7.69, 9.04, 16.93], [5.77, 10.74, 17.74], [7.69, 12.46, 18.61], [7.69, 9.88, 19.52], [5.77, 11.59, 20.3], [5.77, 9.0, 21.21], [7.69, 10.73, 22.08], [5.77, 12.43, 22.89], [5.77, 9.87, 23.79], [7.69, 5.6, 2.75], [7.69, 8.16, 3.65], [9.62, 6.46, 4.47], [7.69, 4.74, 5.34], [7.69, 7.31, 6.24], [9.62, 5.6, 7.01], [9.61, 8.19, 7.92], [7.66, 6.45, 8.8], [9.59, 4.78, 9.59], [9.6, 7.33, 10.48], [7.67, 5.6, 11.38], [7.69, 8.16, 12.05], [9.6, 6.4, 13.27], [7.7, 8.11, 14.46], [7.69, 5.58, 15.11], [9.61, 7.3, 16.04], [9.62, 4.74, 16.93], [7.69, 6.43, 17.74], [9.61, 8.16, 18.62], [9.62, 5.58, 19.52], [7.69, 7.29, 20.3], [7.69, 4.7, 21.21], [9.62, 6.43, 22.08], [7.69, 8.13, 22.89], [7.69, 5.57, 23.78], [9.61, 9.9, 2.75], [9.61, 12.46, 3.64], [11.53, 10.76, 4.47], [9.61, 9.03, 5.32], [9.6, 11.62, 6.23], [11.53, 9.9, 7.01], [11.54, 12.49, 7.91], [9.61, 10.77, 8.78], [11.56, 9.07, 9.58], [11.53, 11.63, 10.48], [9.61, 9.92, 11.39], [9.62, 12.46, 12.06], [11.54, 10.7, 13.26], [9.62, 12.4, 14.46], [9.63, 9.87, 15.13], [11.54, 11.6, 16.04], [11.54, 9.04, 16.93], [9.61, 10.74, 17.75], [11.54, 12.46, 18.62], [11.53, 9.88, 19.52], [9.61, 11.59, 20.3], [9.61, 9.0, 21.21], [11.54, 10.73, 22.08], [9.61, 12.43, 22.89], [9.61, 9.87, 23.79], [3.83, 2.09, 13.25]], "top_of_the_easiest_route_A": [[3.84, 0.48, 1.17], [3.84, 3.02, 1.84], [3.84, 3.0, 24.7], [3.84, 0.45, 25.37], [1.92, 2.21, 26.58], [5.77, 4.78, 1.17], [5.77, 7.32, 1.84], [5.77, 7.3, 24.7], [5.77, 4.75, 25.37], [3.84, 6.51, 26.58], [7.69, 9.08, 1.17], [7.69, 11.62, 1.84], [7.69, 11.59, 24.7], [7.69, 9.05, 25.37], [5.77, 10.81, 26.58], [9.61, 4.78, 1.17], [9.61, 7.32, 1.84], [9.61, 7.3, 24.7], [9.61, 4.75, 25.37], [7.69, 6.51, 26.58], [11.54, 9.08, 1.17], [11.54, 11.62, 1.84], [11.54, 11.59, 24.7], [11.54, 9.05, 25.37], [9.61, 10.81, 26.58], [1.92, 1.3, 2.75], [1.92, 3.86, 3.65], [3.84, 2.15, 4.46], [1.9, 0.43, 5.33], [1.91, 3.01, 6.24], [3.83, 1.29, 7.02], [3.82, 3.88, 7.93], [1.89, 2.14, 8.78], [3.82, 0.44, 9.62], [3.83, 2.98, 10.48], [1.9, 1.29, 11.39], [1.96, 3.84, 12.01], [3.9, 2.16, 13.16], [1.95, 1.31, 15.13], [3.9, 3.03, 16.02], [3.87, 0.47, 16.93], [1.96, 2.17, 17.73], [3.87, 3.89, 18.6], [3.87, 1.3, 19.52], [1.94, 3.01, 20.3], [1.94, 0.42, 21.2], [3.86, 2.14, 22.08], [1.93, 3.84, 22.89], [1.93, 1.28, 23.79], [3.84, 5.6, 2.75], [3.84, 8.15, 3.66], [5.76, 6.45, 4.46], [3.83, 4.73, 5.34], [3.83, 7.3, 6.23], [5.75, 5.59, 7.05], [5.75, 8.16, 7.93], [3.81, 6.44, 8.8], [5.73, 4.74, 9.65], [5.7, 7.28, 10.54], [5.04, 4.5, 12.13], [3.79, 8.11, 12.05], [5.79, 6.65, 13.33], [3.87, 8.17, 14.46], [3.9, 5.62, 15.09], [5.79, 7.32, 16.02], [5.81, 4.74, 16.86], [3.88, 6.46, 17.72], [5.79, 8.19, 18.62], [5.79, 5.6, 19.49], [3.86, 7.3, 20.29], [3.86, 4.72, 21.2], [5.78, 6.44, 22.08], [3.85, 8.14, 22.89], [3.85, 5.58, 23.78], [5.76, 9.89, 2.75], [5.76, 12.45, 3.65], [7.68, 10.75, 4.46], [5.76, 9.02, 5.34], [5.75, 11.6, 6.25], [7.67, 9.89, 7.02], [7.66, 12.47, 7.93], [5.76, 10.74, 8.81], [7.67, 9.04, 9.61], [7.64, 11.6, 10.57], [5.76, 9.89, 11.38], [7.72, 10.66, 13.28], [5.83, 12.42, 14.36], [5.8, 9.92, 15.1], [7.73, 11.61, 16.01], [7.71, 9.06, 16.94], [5.79, 10.77, 17.73], [7.71, 12.48, 18.61], [7.7, 9.9, 19.52], [5.79, 11.61, 20.3], [5.78, 9.02, 21.21], [7.7, 10.74, 22.08], [5.78, 12.44, 22.89], [5.77, 9.88, 23.78], [7.68, 5.6, 2.76], [7.68, 8.15, 3.65], [9.6, 6.45, 4.46], [7.68, 4.72, 5.34], [7.68, 7.3, 6.25], [9.6, 5.59, 7.02], [9.6, 8.17, 7.92], [7.67, 6.43, 8.81], [9.58, 4.74, 9.61], [9.59, 7.3, 10.52], [7.62, 5.57, 11.42], [7.67, 8.16, 12.06], [9.62, 6.41, 13.23], [7.76, 8.15, 14.48], [7.74, 5.6, 15.09], [9.63, 7.33, 16.07], [9.64, 4.77, 16.93], [7.71, 6.46, 17.73], [9.63, 8.18, 18.62], [9.63, 5.6, 19.52], [7.71, 7.3, 20.3], [7.7, 4.72, 21.2], [9.62, 6.44, 22.08], [7.7, 8.14, 22.89], [7.7, 5.58, 23.78], [9.61, 9.89, 2.75], [9.6, 12.45, 3.65], [11.52, 10.75, 4.46], [9.6, 9.02, 5.33], [9.59, 11.6, 6.24], [11.5, 9.9, 7.04], [11.51, 12.46, 7.92], [9.57, 10.74, 8.8], [11.52, 9.06, 9.6], [11.54, 11.57, 10.52], [9.63, 9.89, 11.41], [9.57, 12.43, 12.06], [11.5, 10.78, 13.22], [9.65, 12.46, 14.46], [9.62, 9.92, 15.17], [11.56, 11.63, 16.04], [11.56, 9.07, 16.95], [9.64, 10.76, 17.76], [11.56, 12.49, 18.62], [11.55, 9.9, 19.52], [9.63, 11.61, 20.3], [9.62, 9.02, 21.21], [11.54, 10.74, 22.08], [9.62, 12.44, 22.89], [9.62, 9.88, 23.79], [1.94, 3.91, 14.44]]}, "run_times": ["search for forms and paths on the learned potential PET-MAD, 21 runs (107 to 151 atoms): 1 to 3,382 s each on 8 vCPUs (AMD EPYC, Intel Xeon).", "search for forms and paths on the learned potential PET-MAD, 2 runs (149 to 151 atoms): 4,407 to 8,394 s each on 16 vCPUs (AMD EPYC).", "force constants on the learned potential PET-MAD, from which DFT's optimiser starts, 21 runs (149 to 151 atoms): 45 to 335 s each on 8 vCPUs (AMD EPYC, Intel Xeon).", "r²SCAN relaxations of forms, paths and saddles in the DFT code, 27 runs (149 to 151 atoms): 13 to 141 s each on one H100.", "r²SCAN single point, with a search for lower electronic states, in the DFT code, 29 runs (107 to 151 atoms): 43 to 87 s each on one H100.", "PBEsol stresses of the perfect crystal, for its lattice, in the DFT code (1 atoms): 5 s on 16 vCPUs (AMD EPYC).", "PBEsol single point, with a search for lower electronic states, in the DFT code, 8 runs (149 to 151 atoms): 23 to 43 s each on one H100.", "RPBE stresses of the perfect crystal, for its lattice, in the DFT code (1 atoms): 5 s on 16 vCPUs (AMD EPYC).", "RPBE single point, with a search for lower electronic states, in the DFT code, 8 runs (149 to 151 atoms): 25 to 37 s each on one H100.", "r²SCAN single point, with a search for lower electronic states, in the DFT code, 2 runs (108 to 150 atoms): 49 to 64 s each on one H200.", "PBEsol single point, with a search for lower electronic states, in the DFT code (150 atoms): 23 s on one H200.", "RPBE single point, with a search for lower electronic states, in the DFT code (150 atoms): 28 s on one H200.", "r²SCAN relaxations of forms, paths and saddles in the DFT code, 5 runs (107 to 108 atoms): 414 to 1,116 s each on 8 vCPUs (AMD EPYC 9755).", "PBEsol single point, with a search for lower electronic states, in the DFT code, 4 runs (107 to 108 atoms): 176 to 230 s each on 8 vCPUs (AMD EPYC, AMD EPYC 9755).", "RPBE single point, with a search for lower electronic states, in the DFT code, 4 runs (107 to 108 atoms): 225 to 348 s each on 8 vCPUs (AMD EPYC, AMD EPYC 9755)."]}